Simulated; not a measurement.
{"formula": "RaSr4Se5", "space_group": "C2/m", "property": "Bader charges", "method": {"name": "r²SCAN+rVV10, with Bader's analysis of the density", "program": "our DFT code", "known_error": "In our tests on over 100 crystals, our DFT code's and VASP's mean charges of an element differed by 0.01 e in the median, and by about 0.3 e at most, in perchlorates, where our DFT code's match a calculation with all the electrons."}, "notes": ["A Bader charge is not an oxidation state: in a salt it's usually smaller, and in an alloy it also counts how the atoms share the space.", "Our own script averages the atoms' charges, and gives any maximum of the density on a bond between two like atoms of a non-metal or metalloid to those atoms.", "The values leave out spin–orbit coupling.", "The remaining notes are on the crystal's structure and ground state.", "Nearly all the compounds of Ra from which the hull is built are copies of like elements' compounds, so a missing competing phase is likelier than usual.", "The gap in r²SCAN+rVV10 is typically 20 to 30% too narrow, by our tests.", "With spin–orbit coupling a gap in r²SCAN+rVV10 is usually too narrow, so it needn't be nearer the real one than the gap without."], "values": {"mean_charges_e": {"Ra": 1.44, "Sr": 1.51, "Se": -1.5}, "mean_basin_volumes_Å3": {"Ra": 31.1, "Sr": 20.0, "Se": 42.2}}, "structure": {"cell": {"a": 14.921, "b": 4.488, "c": 11.04, "beta": 119.52}, "sites": [["Ra", "2a", 0, 0, 0], ["Sr", "4i", 0.2007, 0, 0.7943], ["Sr", "4i", 0.402, 0, 0.5986], ["Se", "2c", 0, 0, 0.5], ["Se", "4i", 0.2043, 0, 0.3113], ["Se", "4i", 0.3921, 0, 0.108]], "relaxed_in": "r²SCAN+rVV10", "starting_structure": "a guess, made by putting other elements into another crystal's structure, with its cell estimated from like compounds, by learned potentials and a fit to DFT's volumes"}, "ground_state": {"method": "r²SCAN+rVV10", "program": "our DFT code", "energy_above_hull_meV_per_atom": 22, "magnetic_order": "none"}, "repeats": [{"of": "Bader's analysis", "report": ["The program critic2 divided VASP's r²SCAN+rVV10 density of our DFT code's structure among the atoms by Bader's method.", "Bader charges, in e, as each element's mean: Ra +1.44, Sr +1.50 and Se −1.49."]}], "run_times": {"this_property": ["Our DFT code, r²SCAN+rVV10 single point with Bader charges (10 atoms, 120 k-points): 25 s on 16 vCPUs (Intel Xeon)."]}}